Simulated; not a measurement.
{"material": "Fm-3m YSb(100) on C2/c SrGeO₃(10-1)", "family": "metals on semiconductors and insulators", "design": {"substrate": "SrGeO3", "film": "YSb", "fit": 1}, "method": "One abrupt interface between two stoichiometric slabs in vacuum, at 0 K, with the film strained to the substrate. Indices are on the axes of each space group's standard setting. Each crystal was relaxed beforehand in r²SCAN+rVV10 in VASP. The learned potential PET-MAD ranked its faces and endings, and with D3 chose the arrangement, and but for magnetic metals and some other magnets set the film's thinning and inner displacements and each slab's far face, which DFT holds as they are. r²SCAN+rVV10 in our DFT code (PAW, 480 eV, dipole correction) relaxed up to 6 Å on each side of the interface, and the same atoms of each slab alone, for up to three pairs of endings. The values are those of the pair with the highest work of separation less the cost of its two cuts, which is the potential's less what the bare slabs gain in DFT. Band edges are those of the unstrained bulk crystals in HSE06, plus any spin–orbit shift from r²SCAN in VASP, lined up by the atoms' potentials in each slab's middle, and followed to the interface along any field there.", "check_against_measurements": {"summary": "The barriers were compared with published measurements on 249 pairs, whatever face was measured and with a pair's two barriers related by its measured gap, and were 0.45 eV off for electrons and 0.53 for holes (root mean square), with the largest misses on wide gaps. Their differences between two substrates under one metal beat predicting none, though for electrons only narrowly without the gaps of over 5 eV, but those between two metals on one substrate didn't: they were 0.44 eV off against 0.38, though 70% of those measured at 0.2 eV or more had the right sign. The works were compared with those of 62 pairs, mostly from liquid drops on ceramics or glass and then raised by 28% (the median by which the solid metals' calculated surface energies exceed their liquids' measured surface tensions), and were 0.76 J/m² too high on average, most of all on nitrides, SiC and diamond, and their differences were worse than predicting none (1.04 against 0.54 J/m²). The dipole is unchecked. Where two metals' barriers were calculated to differ by 0.65 eV or more, the measured difference was typically a third of that, so a ranking of metals is the calculation's, and may not hold in real contacts. The 25 electron barriers that were calculated at 0.6 eV or less, with 1.5 eV or more for holes, were 0.5 eV too low on average. About a fifth of the library was added after this comparison: most of its magnets, ordered alloys and semimetals, every crystal of over 24 atoms, and those with Pr, Nd or a noble gas. Eleven electron barriers with those metals, seven of them Cr's, were then 0.77 eV off, or 0.43 without Cr on BN, which was 2.2 eV too low. Three more were stopped unfinished.", "properties": {"electron barrier": {"bar": "missed, with an error in a change of substrate of 0.63 eV, against a bar of 0.40 and 1.31 for predicting no change", "least_change_taken_as_resolved": "0.65 eV"}, "hole barrier": {"bar": "missed, with an error in a change of substrate of 0.80 eV, against a bar of 0.40 and 1.71 for predicting no change", "least_change_taken_as_resolved": "0.8 eV"}}, "failed": {"a barrier's change between two metals on one substrate": "an error of 0.44 eV, against a bar of 0.40 and 0.38 for predicting no change", "work of separation": "an error in a change of 1.04 J/m², against a bar of 0.45 and 0.54 for predicting no change"}}, "known_limit": "Against measurements of liquid metals on crystals with a gap, this method's works of separation did worse than predicting no change. They are those of ideal, clean faces, and can be many times the measured ones, above all on diamond, SiC and nitrides.", "warnings": ["Only those faces of SrGeO₃ that have small cells were tried, so it may have one of lower energy.", "Nothing tests how far the two crystals would react in time, or whether this interface could be grown. Other faces, endings or oxygen contents can give very different values."], "caution": "Some of these results are doubtful; see the notes after them.", "substrate": {"formula": "SrGeO3", "space_group": "C2/c", "lattice_lengths_A": [12.496, 7.228, 11.258], "face": "(10-1)", "cells_in_the_ending": 1, "outer_planes_before_relaxing": "O₂, Sr₂Ge₂ at 1.3 Å, O₄ at 1.7 Å, O₂ at 1.9 Å", "on_the_relaxed_bare_face": "each element's outermost atom lies at a depth of 0.0 Å for O, 1.1 Å for Sr and 1.3 Å for Ge", "hse06_gap_eV": 5.27, "r2scan_rvv10_gap_without_spin_orbit_coupling_eV": 4.02, "spin_orbit_coupling_included": true, "bare_ionisation_energy_eV": 8.08, "bare_electron_affinity_eV": 2.81}, "film": {"formula": "YSb", "space_group": "Fm-3m", "lattice_lengths_A": [6.192, 6.192, 6.192], "face": "(100)", "cells_in_the_ending": 1, "outer_planes_before_relaxing": "YSb, YSb at 3.1 Å", "on_the_relaxed_bare_face": "each element's outermost atom lies at a depth of 0.0 Å for Sb and 0.2 Å for Y", "note": "The lattice lengths are the unstrained crystal's, and the bare levels the strained film's.", "bare_work_function_eV": 4.02}, "fit": "10 cells of YSb(100) on 2 of SrGeO₃(10-1), with [021] along [101], in 194.5 Å² and 320 atoms; the film is strained by +4.4% and −2.8% in the plane and +0.0% along its normal", "values": {"electron_barrier_eV": 0.8, "hole_barrier_eV": 4.47, "work_of_separation_J_per_m2": 0.89, "shortest_distance_across_A": 2.0, "interface_dipole_eV": 0.41}, "standard_errors": {}, "definitions": {"electron_barrier_eV": "The substrate's conduction edge less the Fermi level.", "hole_barrier_eV": "The Fermi level less the substrate's valence edge.", "work_of_separation_J_per_m2": "The energy to part the interface into two relaxed slabs, with the film still strained.", "shortest_distance_across_A": "The shortest distance between an atom of the substrate and one of the film.", "interface_dipole_eV": "How far joining raises the film's levels against the substrate's, from where a common vacuum level puts them."}, "search": ["the learned potential PET-MAD, with D3's dispersion, relaxed 32 placings, and has a work of separation of 0.99 J/m² for this one", "SrGeO₃ ends, before relaxing and in one cell of its face, in O₂, Sr₂Ge₂ at 1.3 Å, O₄ at 1.7 Å, O₂ at 1.9 Å", "YSb ends, before relaxing and in one cell of its face, in YSb, YSb at 3.1 Å"], "other_endings": [], "bonding": "shortest distance across 2.00 Å (Y–O, the film's atom first); contacts within 1.17 times their covalent radii and 0.7 Å of both atoms' shortest: Y–O 4.1 per nm² at 2.00–2.75 Å, Sb–Ge 0.5 per nm² at 2.64 Å, Sb–Sr 3.6 per nm² at 3.43–3.75 Å, Y–Sr 1.0 per nm² at 3.81–3.95 Å", "structure": {"cell_A": [[0.0, 13.456, 0.0], [-14.457, 0.0, 0.0], [0.0, 0.0, 44.8]], "symbols": "O O Sr Sr Ge Ge O O O O O O Sr Sr Ge Ge O O O O O O O O Ge Ge Sr Sr O O O O Sr Sr Ge Ge O O O O O O Sr Sr Ge Ge O O O O O O O O Ge Ge Sr Sr O O O O Sr Sr Ge Ge O O O O O O Sr Sr Ge Ge O O O O O O O O Ge Ge Sr Sr O O O O Sr Sr Ge Ge O O O O O O Sr Sr Ge Ge O O O O O O O O Ge Ge Sr Sr O O O O Sr Sr Ge Ge O O O O O O Sr Sr Ge Ge O O O O O O O O Ge Ge Sr Sr O O O O Sr Sr Ge Ge O O O O O O Sr Sr Ge Ge O O O O O O O O Ge Ge Sr Sr O O O O Sr Sr Ge Ge O O O O O O Sr Sr Ge Ge O O O O O O O O Ge Ge Sr Sr O O O O Sr Sr Ge Ge O O O O O O Sr Sr Ge Ge O O O O O O O O Ge Ge Sr Sr O O Y Sb Y Sb Y Sb Y Sb Y Sb Y Sb Y Sb Y Sb Y Sb Y Sb Y Sb Y Sb Y Sb Y Sb Y Sb Y Sb Y Sb Y Sb Y Sb Y Sb Y Sb Y Sb Y Sb Y Sb Y Sb Y Sb Y Sb Y Sb Y Sb Y Sb Y Sb Y Sb Y Sb Y Sb Y Sb Y Sb Y Sb Y Sb Y Sb Y Sb", "substrate_atoms": 240, "positions_from_the_learned_potential_A": [[-4.53, 3.59, 6.94], [-6.34, 10.3, 6.94], [-5.26, 8.47, 8.09], [-5.58, 1.73, 8.08], [-4.02, 4.61, 8.18], [-6.83, 11.33, 8.18], [-1.38, 11.42, 8.47], [-2.24, 4.68, 8.47], [-0.51, 2.32, 8.71], [-3.1, 9.05, 8.7], [-4.42, 6.24, 8.58], [-6.42, 12.97, 8.57], [-1.73, 0.27, 9.63], [-1.88, 6.99, 9.62], [-2.42, 10.39, 9.5], [-1.2, 3.67, 9.5], [-6.12, 10.46, 9.64], [-4.72, 3.73, 9.65], [-6.57, 7.8, 10.25], [-4.27, 1.07, 10.25], [-3.17, 11.61, 10.46], [-0.45, 4.89, 10.45], [-2.18, 2.77, 10.73], [-1.44, 9.5, 10.74], [-6.88, 9.39, 10.85], [-3.96, 2.66, 10.85], [-5.51, 5.7, 11.12], [-5.34, 12.43, 11.12], [-0.66, 13.26, 11.69], [-2.95, 6.53, 11.69], [-6.55, 10.19, 12.33], [-4.3, 3.46, 12.33], [-1.77, 4.34, 12.84], [-1.84, 11.07, 12.84], [-0.35, 0.68, 13.13], [-3.26, 7.41, 13.13], [-5.06, 7.32, 13.28], [-5.79, 0.59, 13.28], [-4.05, 11.9, 13.47], [-6.79, 5.17, 13.47], [-0.7, 2.29, 13.63], [-2.91, 9.01, 13.63], [-5.42, 9.78, 14.44], [-5.42, 3.05, 14.44], [-6.11, 6.41, 14.44], [-4.74, 13.14, 14.44], [-2.52, 6.41, 14.44], [-1.1, 13.14, 14.44], [-2.91, 3.81, 15.25], [-0.7, 10.54, 15.25], [-6.79, 7.65, 15.4], [-4.05, 0.93, 15.4], [-5.79, 12.23, 15.59], [-5.06, 5.51, 15.59], [-3.26, 5.41, 15.74], [-0.35, 12.14, 15.74], [-1.84, 1.76, 16.04], [-1.77, 8.48, 16.04], [-4.29, 9.33, 16.57], [-6.55, 2.6, 16.57], [-2.94, 6.31, 17.17], [-0.68, 13.04, 17.17], [-5.39, 0.43, 17.71], [-5.46, 7.16, 17.71], [-3.97, 10.23, 18.01], [-6.88, 3.5, 18.01], [-1.44, 3.41, 18.16], [-2.17, 10.14, 18.16], [-0.44, 7.99, 18.35], [-3.18, 1.26, 18.35], [-4.32, 11.83, 18.5], [-6.53, 5.1, 18.5], [-1.81, 5.87, 19.31], [-1.81, 12.59, 19.31], [-2.49, 2.5, 19.31], [-1.12, 9.23, 19.31], [-6.13, 2.5, 19.31], [-4.71, 9.23, 19.31], [-6.53, 13.36, 20.12], [-4.32, 6.63, 20.12], [-3.18, 3.74, 20.27], [-0.44, 10.47, 20.27], [-2.17, 8.32, 20.46], [-1.44, 1.6, 20.46], [-6.88, 1.5, 20.61], [-3.97, 8.23, 20.61], [-5.46, 11.3, 20.91], [-5.39, 4.57, 20.91], [-0.42, 5.67, 21.35], [-2.8, 12.06, 21.51], [-6.53, 2.35, 22.07], [-4.24, 9.08, 22.1], [-1.63, 10.0, 22.5], [-1.98, 3.14, 22.56], [-0.24, 6.39, 22.88], [-3.24, 12.84, 22.97], [-5.02, 12.78, 23.0], [-5.87, 5.93, 23.13], [-4.11, 3.88, 23.55], [-6.9, 10.75, 23.15], [-0.65, 7.95, 23.5], [-2.91, 1.0, 23.48], [-5.48, 1.79, 24.13], [-5.67, 8.5, 24.12], [-6.12, 11.89, 24.14], [-4.8, 5.2, 24.4], [-2.55, 11.73, 24.24], [-1.13, 5.25, 23.92], [-2.77, 9.76, 26.3], [-0.84, 2.66, 24.85], [-6.74, 13.24, 24.96], [-4.02, 6.63, 24.88], [-5.77, 4.39, 25.75], [-5.06, 10.76, 25.05], [-3.51, 11.23, 25.72], [-0.51, 4.28, 25.29], [-1.98, 7.39, 25.6], [-1.68, 0.57, 25.62], [-3.68, 12.81, 26.45], [-1.14, 5.23, 26.55], [-11.76, 3.59, 6.94], [-13.57, 10.3, 6.94], [-12.49, 8.47, 8.09], [-12.81, 1.73, 8.08], [-11.25, 4.61, 8.18], [-14.06, 11.33, 8.18], [-8.61, 11.42, 8.47], [-9.46, 4.68, 8.47], [-7.74, 2.32, 8.71], [-10.32, 9.05, 8.7], [-11.65, 6.24, 8.58], [-13.65, 12.97, 8.57], [-8.96, 0.27, 9.63], [-9.11, 6.99, 9.62], [-9.64, 10.39, 9.5], [-8.43, 3.67, 9.5], [-13.35, 10.46, 9.64], [-11.95, 3.73, 9.65], [-13.8, 7.8, 10.25], [-11.5, 1.07, 10.25], [-10.4, 11.61, 10.46], [-7.68, 4.89, 10.45], [-9.41, 2.77, 10.73], [-8.66, 9.5, 10.74], [-14.11, 9.39, 10.85], [-11.19, 2.66, 10.85], [-12.73, 5.7, 11.12], [-12.57, 12.43, 11.12], [-7.89, 13.26, 11.69], [-10.18, 6.53, 11.69], [-13.77, 10.19, 12.33], [-11.53, 3.46, 12.33], [-9.0, 4.34, 12.84], [-9.07, 11.07, 12.84], [-7.58, 0.68, 13.13], [-10.49, 7.41, 13.13], [-12.29, 7.32, 13.28], [-13.01, 0.59, 13.28], [-11.28, 11.9, 13.47], [-14.02, 5.17, 13.47], [-7.93, 2.29, 13.63], [-10.14, 9.01, 13.63], [-12.65, 9.78, 14.44], [-12.65, 3.05, 14.44], [-13.34, 6.41, 14.44], [-11.96, 13.14, 14.44], [-9.74, 6.41, 14.44], [-8.33, 13.14, 14.44], [-10.14, 3.81, 15.25], [-7.93, 10.54, 15.25], [-14.02, 7.65, 15.4], [-11.28, 0.93, 15.4], [-13.01, 12.23, 15.59], [-12.29, 5.51, 15.59], [-10.49, 5.41, 15.74], [-7.58, 12.14, 15.74], [-9.07, 1.76, 16.04], [-9.0, 8.48, 16.04], [-11.52, 9.33, 16.57], [-13.78, 2.6, 16.57], [-10.17, 6.31, 17.17], [-7.91, 13.04, 17.17], [-12.62, 0.43, 17.71], [-12.68, 7.16, 17.71], [-11.19, 10.23, 18.01], [-14.11, 3.5, 18.01], [-8.67, 3.41, 18.16], [-9.4, 10.14, 18.16], [-7.67, 7.99, 18.35], [-10.4, 1.26, 18.35], [-11.54, 11.83, 18.5], [-13.76, 5.1, 18.5], [-9.04, 5.87, 19.31], [-9.04, 12.59, 19.31], [-9.72, 2.5, 19.31], [-8.35, 9.23, 19.31], [-13.36, 2.5, 19.31], [-11.94, 9.23, 19.31], [-13.76, 13.36, 20.12], [-11.54, 6.63, 20.12], [-10.4, 3.74, 20.27], [-7.67, 10.47, 20.27], [-9.4, 8.32, 20.46], [-8.67, 1.6, 20.46], [-14.11, 1.5, 20.61], [-11.19, 8.23, 20.61], [-12.68, 11.3, 20.91], [-12.62, 4.57, 20.91], [-7.99, 5.24, 21.52], [-10.26, 12.21, 21.43], [-13.78, 2.39, 22.06], [-11.6, 9.1, 22.05], [-9.03, 9.98, 22.46], [-9.11, 3.21, 22.59], [-7.63, 6.13, 22.94], [-10.61, 13.02, 22.9], [-12.35, 12.75, 23.17], [-12.93, 6.33, 23.32], [-11.17, 4.18, 23.51], [-14.01, 10.72, 23.84], [-7.99, 7.79, 23.2], [-10.33, 1.18, 23.44], [-12.73, 1.96, 24.15], [-12.62, 8.71, 24.23], [-13.19, 12.03, 24.61], [-12.01, 5.31, 24.48], [-9.79, 12.05, 24.14], [-8.31, 5.32, 24.4], [-10.24, 9.45, 24.73], [-7.83, 2.7, 24.87], [-13.84, 13.45, 25.3], [-11.4, 6.44, 25.69], [-13.2, 4.25, 25.25], [-12.05, 11.22, 25.84], [-10.26, 10.98, 25.52], [-7.64, 4.21, 25.71], [-9.06, 7.51, 25.47], [-8.83, 0.57, 25.52], [-9.05, 11.69, 26.54], [-6.87, 7.98, 26.16], [-4.0, 6.59, 37.61], [-6.89, 7.94, 37.86], [-6.88, 7.94, 34.71], [-3.99, 6.59, 34.63], [-4.04, 6.62, 31.55], [-6.91, 7.92, 31.58], [-6.7, 7.95, 28.13], [-3.89, 6.63, 28.51], [-14.12, 7.94, 37.61], [-2.55, 9.28, 37.86], [-2.55, 9.28, 34.71], [-14.11, 7.94, 34.63], [-14.05, 7.94, 31.47], [-2.52, 9.28, 31.65], [-2.64, 9.46, 28.52], [-14.19, 8.07, 28.27], [-9.78, 9.28, 37.61], [-12.67, 10.63, 37.86], [-12.67, 10.63, 34.71], [-9.78, 9.28, 34.63], [-9.78, 9.24, 31.51], [-12.65, 10.63, 31.58], [-12.61, 10.72, 28.4], [-9.91, 9.1, 28.45], [-2.55, 2.55, 37.61], [-5.44, 3.9, 37.86], [-5.44, 3.9, 34.71], [-2.55, 2.55, 34.63], [-2.6, 2.57, 31.53], [-5.47, 3.92, 31.52], [-5.28, 3.95, 28.3], [-2.53, 2.49, 28.42], [-12.67, 3.9, 37.61], [-1.1, 5.24, 37.86], [-1.1, 5.24, 34.71], [-12.67, 3.9, 34.63], [-12.68, 3.95, 31.57], [-1.1, 5.26, 31.7], [-1.09, 5.23, 28.66], [-12.66, 3.82, 28.5], [-8.33, 5.25, 37.61], [-11.22, 6.59, 37.86], [-11.22, 6.59, 34.71], [-8.33, 5.25, 34.63], [-8.31, 5.28, 31.61], [-11.19, 6.56, 31.49], [-11.54, 6.55, 27.99], [-8.42, 5.22, 28.02], [-1.11, 11.97, 37.61], [-4.0, 13.32, 37.86], [-3.99, 13.32, 34.71], [-1.1, 11.97, 34.63], [-1.09, 11.96, 31.54], [-3.99, 13.32, 31.65], [-4.13, 13.32, 28.51], [-0.98, 12.04, 28.51], [-11.23, 13.32, 37.61], [-14.12, 1.21, 37.86], [-14.11, 1.21, 34.71], [-11.22, 13.32, 34.63], [-11.19, 13.29, 31.56], [-14.12, 1.23, 31.72], [-14.03, 1.19, 28.78], [-11.2, 13.44, 28.48], [-6.89, 1.21, 37.61], [-9.78, 2.55, 37.86], [-9.77, 2.55, 34.71], [-6.89, 1.21, 34.63], [-6.86, 1.2, 31.52], [-9.75, 2.58, 31.72], [-9.84, 2.58, 28.81], [-6.97, 1.29, 28.4], [-5.44, 10.63, 37.61], [-8.33, 11.97, 37.86], [-8.33, 11.97, 34.71], [-5.44, 10.63, 34.63], [-5.44, 10.61, 31.59], [-8.35, 11.96, 31.66], [-8.36, 11.85, 28.56], [-5.51, 10.67, 28.6]], "relaxed_positions_A": [[-4.53, 3.59, 6.94], [-6.34, 10.3, 6.94], [-5.26, 8.47, 8.09], [-5.58, 1.73, 8.08], [-4.02, 4.61, 8.18], [-6.83, 11.33, 8.18], [-1.38, 11.42, 8.47], [-2.24, 4.68, 8.47], [-0.51, 2.32, 8.71], [-3.1, 9.05, 8.7], [-4.42, 6.24, 8.58], [-6.42, 12.97, 8.57], [-1.73, 0.27, 9.63], [-1.88, 6.99, 9.62], [-2.42, 10.39, 9.5], [-1.2, 3.67, 9.5], [-6.12, 10.46, 9.64], [-4.72, 3.73, 9.65], [-6.57, 7.8, 10.25], [-4.27, 1.07, 10.25], [-3.17, 11.61, 10.46], [-0.45, 4.89, 10.45], [-2.18, 2.77, 10.73], [-1.44, 9.5, 10.74], [-6.88, 9.39, 10.85], [-3.96, 2.66, 10.85], [-5.51, 5.7, 11.12], [-5.34, 12.43, 11.12], [-0.66, 13.26, 11.69], [-2.95, 6.53, 11.69], [-6.55, 10.19, 12.33], [-4.3, 3.46, 12.33], [-1.77, 4.34, 12.84], [-1.84, 11.07, 12.84], [-0.35, 0.68, 13.13], [-3.26, 7.41, 13.13], [-5.06, 7.32, 13.28], [-5.79, 0.59, 13.28], [-4.05, 11.9, 13.47], [-6.79, 5.17, 13.47], [-0.7, 2.29, 13.63], [-2.91, 9.01, 13.63], [-5.42, 9.78, 14.44], [-5.42, 3.05, 14.44], [-6.11, 6.41, 14.44], [-4.74, 13.14, 14.44], [-2.52, 6.41, 14.44], [-1.1, 13.14, 14.44], [-2.91, 3.81, 15.25], [-0.7, 10.54, 15.25], [-6.79, 7.65, 15.4], [-4.05, 0.93, 15.4], [-5.79, 12.23, 15.59], [-5.06, 5.51, 15.59], [-3.26, 5.41, 15.74], [-0.35, 12.14, 15.74], [-1.84, 1.76, 16.04], [-1.77, 8.48, 16.04], [-4.29, 9.33, 16.57], [-6.55, 2.6, 16.57], [-2.94, 6.31, 17.17], [-0.68, 13.04, 17.17], [-5.39, 0.43, 17.71], [-5.46, 7.16, 17.71], [-3.97, 10.23, 18.01], [-6.88, 3.5, 18.01], [-1.44, 3.41, 18.16], [-2.17, 10.14, 18.16], [-0.44, 7.99, 18.35], [-3.18, 1.26, 18.35], [-4.32, 11.83, 18.5], [-6.53, 5.1, 18.5], [-1.81, 5.87, 19.31], [-1.81, 12.59, 19.31], [-2.49, 2.5, 19.31], [-1.12, 9.23, 19.31], [-6.13, 2.5, 19.31], [-4.71, 9.23, 19.31], [-6.53, 13.36, 20.12], [-4.32, 6.63, 20.12], [-3.18, 3.74, 20.27], [-0.44, 10.47, 20.27], [-2.17, 8.32, 20.46], [-1.44, 1.6, 20.46], [-6.88, 1.5, 20.61], [-3.97, 8.23, 20.61], [-5.46, 11.3, 20.91], [-5.39, 4.57, 20.91], [-0.39, 5.72, 21.28], [-2.8, 12.08, 21.47], [-6.51, 2.36, 22.06], [-4.26, 9.1, 22.07], [-1.64, 10.02, 22.54], [-1.98, 3.13, 22.58], [-0.23, 6.4, 22.83], [-3.25, 12.86, 22.94], [-5.02, 12.81, 22.94], [-5.87, 5.97, 23.06], [-4.13, 3.91, 23.44], [-6.9, 10.78, 23.08], [-0.66, 7.96, 23.45], [-2.91, 1.02, 23.42], [-5.46, 1.83, 24.19], [-5.67, 8.54, 24.13], [-6.14, 11.93, 24.09], [-4.8, 5.23, 24.32], [-2.57, 11.75, 24.21], [-1.1, 5.22, 23.84], [-2.78, 9.78, 26.2], [-0.83, 2.67, 24.8], [-6.79, 13.31, 24.84], [-4.0, 6.66, 24.77], [-5.78, 4.4, 25.64], [-5.08, 10.81, 24.99], [-3.54, 11.27, 25.71], [-0.49, 4.28, 25.25], [-1.98, 7.4, 25.56], [-1.68, 0.59, 25.58], [-3.73, 12.88, 26.35], [-1.13, 5.27, 26.47], [-11.76, 3.59, 6.94], [-13.57, 10.3, 6.94], [-12.49, 8.47, 8.09], [-12.81, 1.73, 8.08], [-11.25, 4.61, 8.18], [-14.06, 11.33, 8.18], [-8.61, 11.42, 8.47], [-9.46, 4.68, 8.47], [-7.74, 2.32, 8.71], [-10.32, 9.05, 8.7], [-11.65, 6.24, 8.58], [-13.65, 12.97, 8.57], [-8.96, 0.27, 9.63], [-9.11, 6.99, 9.62], [-9.64, 10.39, 9.5], [-8.43, 3.67, 9.5], [-13.35, 10.46, 9.64], [-11.95, 3.73, 9.65], [-13.8, 7.8, 10.25], [-11.5, 1.07, 10.25], [-10.4, 11.61, 10.46], [-7.68, 4.89, 10.45], [-9.41, 2.77, 10.73], [-8.66, 9.5, 10.74], [-14.11, 9.39, 10.85], [-11.19, 2.66, 10.85], [-12.73, 5.7, 11.12], [-12.57, 12.43, 11.12], [-7.89, 13.26, 11.69], [-10.18, 6.53, 11.69], [-13.77, 10.19, 12.33], [-11.53, 3.46, 12.33], [-9.0, 4.34, 12.84], [-9.07, 11.07, 12.84], [-7.58, 0.68, 13.13], [-10.49, 7.41, 13.13], [-12.29, 7.32, 13.28], [-13.01, 0.59, 13.28], [-11.28, 11.9, 13.47], [-14.02, 5.17, 13.47], [-7.93, 2.29, 13.63], [-10.14, 9.01, 13.63], [-12.65, 9.78, 14.44], [-12.65, 3.05, 14.44], [-13.34, 6.41, 14.44], [-11.96, 13.14, 14.44], [-9.74, 6.41, 14.44], [-8.33, 13.14, 14.44], [-10.14, 3.81, 15.25], [-7.93, 10.54, 15.25], [-14.02, 7.65, 15.4], [-11.28, 0.93, 15.4], [-13.01, 12.23, 15.59], [-12.29, 5.51, 15.59], [-10.49, 5.41, 15.74], [-7.58, 12.14, 15.74], [-9.07, 1.76, 16.04], [-9.0, 8.48, 16.04], [-11.52, 9.33, 16.57], [-13.78, 2.6, 16.57], [-10.17, 6.31, 17.17], [-7.91, 13.04, 17.17], [-12.62, 0.43, 17.71], [-12.68, 7.16, 17.71], [-11.19, 10.23, 18.01], [-14.11, 3.5, 18.01], [-8.67, 3.41, 18.16], [-9.4, 10.14, 18.16], [-7.67, 7.99, 18.35], [-10.4, 1.26, 18.35], [-11.54, 11.83, 18.5], [-13.76, 5.1, 18.5], [-9.04, 5.87, 19.31], [-9.04, 12.59, 19.31], [-9.72, 2.5, 19.31], [-8.35, 9.23, 19.31], [-13.36, 2.5, 19.31], [-11.94, 9.23, 19.31], [-13.76, 13.36, 20.12], [-11.54, 6.63, 20.12], [-10.4, 3.74, 20.27], [-7.67, 10.47, 20.27], [-9.4, 8.32, 20.46], [-8.67, 1.6, 20.46], [-14.11, 1.5, 20.61], [-11.19, 8.23, 20.61], [-12.68, 11.3, 20.91], [-12.62, 4.57, 20.91], [-7.98, 5.26, 21.46], [-10.26, 12.2, 21.42], [-13.77, 2.41, 22.04], [-11.61, 9.11, 22.03], [-9.07, 10.02, 22.51], [-9.1, 3.21, 22.61], [-7.63, 6.16, 22.87], [-10.62, 12.99, 22.91], [-12.38, 12.78, 23.11], [-12.92, 6.35, 23.26], [-11.17, 4.21, 23.42], [-14.0, 10.72, 23.72], [-7.99, 7.82, 23.14], [-10.32, 1.17, 23.38], [-12.71, 1.94, 24.15], [-12.62, 8.74, 24.27], [-13.2, 12.02, 24.54], [-12.0, 5.32, 24.43], [-9.9, 12.02, 24.18], [-8.32, 5.31, 24.31], [-10.23, 9.44, 24.67], [-7.87, 2.72, 24.86], [-13.87, 13.44, 25.23], [-11.41, 6.46, 25.63], [-13.19, 4.24, 25.17], [-12.11, 11.16, 25.77], [-10.24, 10.88, 25.65], [-7.63, 4.25, 25.65], [-9.06, 7.5, 25.41], [-8.89, 0.56, 25.48], [-8.92, 11.72, 26.45], [-6.89, 7.95, 26.11], [-4.0, 6.62, 37.55], [-6.89, 7.97, 37.8], [-6.89, 7.97, 34.64], [-4.0, 6.62, 34.57], [-4.02, 6.65, 31.47], [-6.93, 7.95, 31.47], [-6.73, 7.98, 28.09], [-3.91, 6.65, 28.4], [-14.12, 7.97, 37.55], [-2.55, 9.31, 37.8], [-2.55, 9.31, 34.64], [-14.12, 7.97, 34.57], [-14.1, 7.98, 31.42], [-2.53, 9.31, 31.56], [-2.62, 9.46, 28.44], [-14.19, 8.08, 28.16], [-9.78, 9.31, 37.55], [-12.67, 10.66, 37.8], [-12.67, 10.66, 34.64], [-9.78, 9.31, 34.57], [-9.8, 9.29, 31.42], [-12.66, 10.66, 31.46], [-12.69, 10.77, 28.27], [-9.97, 9.22, 28.24], [-2.56, 2.59, 37.55], [-5.44, 3.93, 37.8], [-5.44, 3.93, 34.64], [-2.55, 2.59, 34.57], [-2.58, 2.58, 31.49], [-5.46, 3.94, 31.44], [-5.3, 3.96, 28.3], [-2.54, 2.54, 28.32], [-12.67, 3.93, 37.55], [-1.11, 5.28, 37.8], [-1.1, 5.28, 34.64], [-12.67, 3.93, 34.57], [-12.68, 3.97, 31.51], [-1.1, 5.29, 31.62], [-1.11, 5.26, 28.59], [-12.69, 3.84, 28.4], [-8.34, 5.28, 37.55], [-11.23, 6.62, 37.8], [-11.22, 6.62, 34.64], [-8.33, 5.28, 34.57], [-8.31, 5.3, 31.56], [-11.19, 6.6, 31.35], [-11.54, 6.56, 27.96], [-8.42, 5.23, 27.96], [-1.11, 12.01, 37.55], [-4.0, 13.35, 37.8], [-3.99, 13.35, 34.64], [-1.11, 12.01, 34.57], [-1.11, 12.0, 31.5], [-4.0, 13.35, 31.58], [-4.1, 13.35, 28.45], [-1.05, 12.07, 28.42], [-11.23, 13.35, 37.55], [-14.12, 1.24, 37.8], [-14.11, 1.24, 34.64], [-11.23, 13.35, 34.57], [-11.21, 13.32, 31.5], [-14.12, 1.25, 31.63], [-14.06, 1.22, 28.71], [-11.22, 13.45, 28.36], [-6.89, 1.24, 37.55], [-9.78, 2.58, 37.8], [-9.78, 2.58, 34.64], [-6.89, 1.24, 34.57], [-6.86, 1.23, 31.47], [-9.76, 2.6, 31.63], [-9.86, 2.58, 28.73], [-6.96, 1.32, 28.31], [-5.45, 10.66, 37.55], [-8.34, 12.0, 37.8], [-8.33, 12.0, 34.64], [-5.44, 10.66, 34.57], [-5.45, 10.64, 31.51], [-8.35, 11.99, 31.57], [-8.32, 11.93, 28.48], [-5.48, 10.69, 28.47]], "largest_force_eV_per_A": 0.062}, "notes_on_the_results": {"warnings": ["YSb has few states at its Fermi level, which its faces, strain or doping can therefore move, and it's calculated without spin–orbit coupling.", "The joined cell has rearranged, moving an atom of O in SrGeO₃ by 3.0 Å, and another search could end elsewhere.", "The crystals have begun to react or mix, and the values include that. These atoms have lost at least half of their shortest bonds to their own crystal, and are bonded to the other: 1 O of SrGeO₃ (from Ge to Y)."]}, "run_times": ["structure search with the learned potential PET-MAD and D3 (320 atoms): 1,425 s on 16 vCPUs (AMD EPYC).", "r²SCAN+rVV10 potentials and edges of a bulk crystal in our DFT code (30 atoms): 19 s on 16 vCPUs (AMD EPYC).", "HSE06 band edges of a bulk crystal in our DFT code (30 atoms): 25 s on 60 vCPUs (Intel Xeon).", "r²SCAN+rVV10 relaxation of a slab in our DFT code (320 atoms): 1,010 s on 60 vCPUs (AMD EPYC).", "r²SCAN+rVV10 single point of a slab in our DFT code, 2 runs (240 to 320 atoms): 379 to 527 s each on 60 vCPUs (AMD EPYC, Intel Xeon).", "r²SCAN+rVV10 relaxation of a slab in our DFT code, 2 runs (80 to 240 atoms): 109 to 576 s each on 16 vCPUs (AMD EPYC).", "r²SCAN+rVV10 single point of a slab in our DFT code (80 atoms): 88 s on 16 vCPUs (AMD EPYC)."]}